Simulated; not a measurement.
{"property": "how strain changes a point defect's energies", "host": "monoclinic HfO2", "formula": "HfO2", "defect": "Ba on a site of Hf paired with F on a site of O", "symbol": "Ba_Hf–F_O", "method": "Plane-wave PAW DFT, in a supercell of 144 sites with one k-point away from Γ, Gaussian smearing of 0.01 eV and no symmetry, at 0 K and without vibrations, dispersion or spin–orbit coupling. Each charge starts from its own lowest site, structure and spin, which a search of many sites, rebonded shapes and random moves had found in r²SCAN and HSE06, without strain and with an older build. HSE06 relaxed the atoms to 0.005 eV/Å without strain, and to 0.01 at each strain of the series. DD-r²SCAN and r²SCAN each moved the atoms again, without strain. Each method has its own lattice and elastic constants, and its cutoff's middle is 510 eV in HSE06, 570 eV in DD-r²SCAN and 570 eV in r²SCAN. DD-r²SCAN is a dielectric-dependent global hybrid on r²SCAN, whose 22.0% of exact exchange is the inverse of r²SCAN's optical permittivity. Each relaxed cell was searched for lower electronic states. A strained one starts from the unstrained structure and magnetic order, so another form may come lower under strain. Dipoles come from the stress less the perfect supercell's, averaged over the defect's own symmetry. Charged formation energies have Kumagai and Oba's correction, with r²SCAN's static permittivity and its slope in the strain. Their dipoles take the band edge's own slope, in place of the program's estimated offset.", "known_error": "Against measurements, and as a share of their mean size, HSE06 missed the volumes of 12 dopants in Si, Ge, GaAs and diamond by 20% on average, the pressure shifts of 16 levels in Si, Ge, GaAs and InP by 19%, and the traceless dipoles of 6 defects in Si and diamond by 26%, with every clear sign right. Most of those levels' shifts are largely the band's own. No other host was checked, and so no oxide or nitride.", "definitions": "Strain and stress are positive in tension. The conventional cell's a lies along x and its b in the plane of x and y, and tensors are listed as xx, yy, zz, yz, xz and xy. The elastic dipole is minus the formation energy's slope in the strain, with the atoms' chemical potentials fixed. The relaxation volume is that energy's slope in the pressure, where 1 Å³ is 6.24 meV/GPa. It's the crystal's change of volume at a fixed number of sites. An atom's listed neighbours are only its nearest, and may leave out bonds that are over about a tenth longer. A charged defect's values depend on where its electrons go, and have the Fermi level tied to the valence band's top unless they name the conduction band. Where a strain splits either edge, dipoles and slopes take its mean, while the series takes the highest valence state and the lowest conduction one. Under biaxial strain the crystal is a film on the named plane with a free face, and under uniaxial stress a bar along the named direction with free sides, both by linear elasticity. The values hold only for the printed form and its copies under the host's symmetry. Any form on an unlike site or along an unlike bond wasn't strained, though it can lie close in energy and have slopes of the other sign.", "notes": ["By the search it can also take the charge +1 and +2, at which it wasn't strained.", "At a biaxial strain of -2% in HSE06, the charge -1 may have changed its form, as an atom moved 0.81 Å and its energy is 19 meV lower than the stresses account for."], "host_crystal": {"space_group": "P2_1/c", "a_b_c_Å": {"HSE06": [5.127, 5.174, 5.302], "DD-r²SCAN": [5.102, 5.164, 5.274], "r²SCAN": [5.113, 5.182, 5.295]}, "β_in_HSE06_degrees": 99.6, "volume_per_atom_Å3": {"HSE06": 11.56, "DD-r²SCAN": 11.42, "r²SCAN": 11.53}, "bulk_modulus_GPa": {"HSE06": 209, "DD-r²SCAN": 202, "r²SCAN": 195}, "elastic_constants_in_HSE06_GPa": {"C11": 358, "C12": 180, "C13": 107, "C15": 45, "C22": 421, "C23": 174, "C25": -9, "C33": 305, "C35": 2, "C44": 97, "C46": -11, "C55": 101, "C66": 141}, "band_gap_eV": {"HSE06": 5.72, "DD-r²SCAN": 6.59, "r²SCAN": 4.59}, "gap_under_pressure_meV_per_GPa": {"HSE06": 0.4, "DD-r²SCAN": 7.8, "r²SCAN": 5.4}, "dipole_to_add_per_unit_charge_for_the_conduction_band_in_HSE06_eV": [0.9, 1.7, -2.1, 0.0, -2.7, 0.0]}, "states": [{"charge": -1, "net_spin_μB": 0, "structure_in_HSE06": {"point_group_within_0.1_Å": "1", "in_words": "One Ba has 6 O at 2.33 to 2.58 Å, 1 F at 2.40 Å and 1 Hf at 3.37 Å, and lies 0.22 Å from a site of Hf, which in the perfect crystal has 7 neighbours at a mean 2.15 Å. One F has 2 Hf at 2.06 to 2.19 Å, 1 O at 2.40 Å and 1 Ba at 2.40 Å, and lies 0.31 Å from a site of O, which in the perfect crystal has 3 neighbours at a mean 2.08 Å. The host's other largest moves are O by 0.51 Å, O by 0.41 Å and O by 0.32 Å.", "nearest_atoms_Å": ["Ba -0.57 1.01 0.32", "F 0.58 -0.99 -0.34", "Hf 2.41 -1.88 -0.04", "Hf -0.23 -1.42 -2.32", "O 1.58 1.81 0.70", "O -1.52 2.51 -1.28", "O 1.57 -2.45 -1.96", "O -1.96 2.55 1.68", "O 0.22 0.10 2.52", "O -1.82 -0.36 -1.43", "O -2.36 -0.41 1.50", "Hf 1.88 1.23 2.62"]}, "Bader_charges_and_volumes_in_HSE06": "Ba +1.56 e and 19.2 Å³; F -0.81 e and 11.2 Å³; the perfect host's Hf +2.77 e and 9.8 Å³; the perfect host's O -1.39 e and 12.5 Å³", "elastic_dipole_eV": {"HSE06": [31.3, 26.1, 19.5, 0.5, 6.0, -4.7], "DD-r²SCAN": [31.3, 26.2, 18.7, 0.4, 6.8, -4.8], "r²SCAN": [30.5, 25.4, 18.3, 0.4, 6.7, -4.6]}, "relaxation_volume_Å3": {"HSE06": 18.4, "DD-r²SCAN": 18.0, "r²SCAN": 18.3}, "relaxation_volume_with_the_Fermi_level_at_the_conduction_band_Å3": {"HSE06": 18.4, "DD-r²SCAN": 16.8, "r²SCAN": 17.4}, "slopes_of_the_formation_energy": {"meV_per_%_of_biaxial_strain": {"(0 0 1)": {"HSE06": -373, "DD-r²SCAN": -376, "r²SCAN": -364}}, "meV_per_%_of_strain_under_uniaxial_stress": {"[1 0 0]": {"HSE06": -159, "DD-r²SCAN": -160, "r²SCAN": -155}}}}, {"charge": -3, "net_spin_μB": 0, "structure_in_HSE06": {"point_group_within_0.1_Å": "1", "in_words": "One Ba has 6 O at 2.34 to 2.77 Å, 1 F at 2.50 Å and 1 Hf at 3.27 Å, and lies 0.48 Å from a site of Hf, which in the perfect crystal has 7 neighbours at a mean 2.15 Å. One F lies between the sites, with 1 Hf at 2.04 Å, 1 O at 2.27 Å, 1 Hf at 2.27 Å and 1 Ba at 2.50 Å. A site of O, which in the perfect crystal has 3 neighbours at a mean 2.08 Å, is empty, with 1 Ba at 1.68 Å and 2 Hf at 2.10 to 2.21 Å from its middle. The host's other largest moves are O by 0.42 Å and O by 0.39 Å.", "nearest_atoms_Å": ["Ba -0.88 0.89 -0.54", "F 0.37 -0.94 0.61", "Hf 1.75 -1.45 -0.81", "Hf 1.27 0.68 1.92", "O -0.07 -0.67 2.82", "O -0.10 3.03 -1.06", "O -2.11 -0.59 -1.98", "O -0.37 1.80 1.73", "O -2.49 -0.59 0.93", "O -2.45 2.25 -2.13", "O -2.90 2.28 0.73"]}, "Bader_charges_and_volumes_in_HSE06": "Ba +1.48 e and 19.7 Å³; F -0.83 e and 10.3 Å³", "elastic_dipole_eV": {"HSE06": [31.4, 26.9, 21.8, -0.3, 4.0, 3.3], "DD-r²SCAN": [33.6, 27.3, 26.6, -0.3, 3.9, 3.2], "r²SCAN": [32.5, 26.7, 25.2, -0.3, 3.9, 3.0]}, "relaxation_volume_Å3": {"HSE06": 19.6, "DD-r²SCAN": 22.7, "r²SCAN": 22.5}, "relaxation_volume_with_the_Fermi_level_at_the_conduction_band_Å3": {"HSE06": 19.5, "DD-r²SCAN": 19.0, "r²SCAN": 19.9}, "slopes_of_the_formation_energy": {"meV_per_%_of_biaxial_strain": {"(0 0 1)": {"HSE06": -370, "DD-r²SCAN": -344, "r²SCAN": -339}}, "meV_per_%_of_strain_under_uniaxial_stress": {"[1 0 0]": {"HSE06": -164, "DD-r²SCAN": -188, "r²SCAN": -177}}}}], "levels": [{"transition": "(-1/-3)", "notes": ["These charges' lowest forms are different centres, on unlike sites, along unlike axes or with their parts exchanged. So this level and its shifts hold only if the defect can move from one to the other.", "In r²SCAN it lies outside the gap."], "above_the_valence_band_eV": {"HSE06": 5.63, "DD-r²SCAN": 6.15, "r²SCAN": 4.78}, "growth_of_its_distance_from_the_valence_band_meV_per_GPa": {"HSE06": 4, "DD-r²SCAN": 15, "r²SCAN": 13}, "growth_of_its_distance_from_the_conduction_band_meV_per_GPa": {"HSE06": -3, "DD-r²SCAN": -7, "r²SCAN": -8}}], "agreement_of_the_methods": "Each of the defect's volumes and slopes has 3 methods. Of the 10 that aren't close to zero, they agree on every sign, and their range is a median 8% of the largest size. They agree on the order of the charges' volumes.", "series_in_HSE06": {"hydrostatic_pressure": {"volume_change_%": [-1.5, 0.0, 1.5], "pressure_GPa": [3.05, 0.0, -3.16], "band_gap_eV": [5.732, 5.718, 5.723], "charge_-1": {"change_in_formation_energy_meV": [346, 0, -377], "mean_distance_from_Ba_to_its_6_nearest_O_Å": [2.465, 2.472, 2.484], "mean_distance_from_F_to_its_2_nearest_Hf_Å": [2.124, 2.123, 2.124]}, "charge_-3": {"change_in_formation_energy_meV": [414, 0, -363], "mean_distance_from_Ba_to_its_4_nearest_O_Å": [2.457, 2.465, 2.475], "mean_distance_from_F_to_its_2_nearest_Hf_Å": [2.151, 2.157, 2.164]}, "(-1/-3)_between_different_centres_above_the_valence_band_eV": [5.662, 5.629, 5.635]}, "biaxial_strain_on_(0 0 1)": {"strain_%": [-2.0, -1.0, 0.0, 1.0, 2.0], "stress_GPa": [-8.91, -4.41, 0.0, 4.24, 8.28], "volume_change_per_unit_strain": 1.08, "band_gap_eV": [5.882, 5.782, 5.718, 5.67, 5.63], "rise_of_the_valence_top_beyond_its_mean_slope_meV": [-37, -8, 0, -7, -28], "charge_-1": {"change_in_formation_energy_meV": [680, 380, 0, -368, -728], "mean_distance_from_Ba_to_its_6_nearest_O_Å": [2.478, 2.464, 2.472, 2.481, 2.491], "mean_distance_from_F_to_its_2_nearest_Hf_Å": [2.102, 2.116, 2.123, 2.129, 2.135]}, "charge_-3": {"change_in_formation_energy_meV": [791, 381, 0, -362, -711], "mean_distance_from_Ba_to_its_4_nearest_O_Å": [2.456, 2.46, 2.465, 2.472, 2.479], "mean_distance_from_F_to_its_2_nearest_Hf_Å": [2.161, 2.158, 2.157, 2.156, 2.154]}, "(-1/-3)_between_different_centres_above_the_valence_band_eV": [5.684, 5.629, 5.629, 5.631, 5.637], "notes": ["At +2%, (-1/-3) lies in the conduction band, so the charge -3 isn't stable in the gap there, though the supercell holds it."]}, "uniaxial_stress_along_[1 0 0]": {"strain_%": [-1.0, 0.0, 1.0], "stress_GPa": [-2.48, 0.0, 2.59], "volume_change_per_unit_strain": 0.49, "band_gap_eV": [5.737, 5.718, 5.7], "charge_-1": {"change_in_formation_energy_meV": [150, 0, -167], "mean_distance_from_Ba_to_its_6_nearest_O_Å": [2.47, 2.472, 2.475], "mean_distance_from_F_to_its_2_nearest_Hf_Å": [2.125, 2.123, 2.121]}, "charge_-3": {"change_in_formation_energy_meV": [162, 0, -170], "mean_distance_from_Ba_to_its_4_nearest_O_Å": [2.465, 2.465, 2.466], "mean_distance_from_F_to_its_2_nearest_Hf_Å": [2.167, 2.157, 2.148]}, "(-1/-3)_between_different_centres_above_the_valence_band_eV": [5.635, 5.629, 5.627]}}, "run_times": ["HSE06 relaxation and search for lower states of the perfect supercell, in the DFT code (144 atoms): 42 s on one H200.", "HSE06 relaxation and search for lower states, in the DFT code, 3 runs (144 atoms): 44 to 55 s each on one H100.", "HSE06 relaxations and searches for lower states under strain of the perfect supercell, in the DFT code, 2 runs (144 atoms): 76 to 92 s each on one H200.", "HSE06 relaxations and searches for lower states under strain of the perfect supercell, in the DFT code (144 atoms): 138 s on one H100.", "HSE06 relaxations and searches for lower states under strain, in the DFT code, 2 runs (144 atoms): 300 to 354 s each on one H100.", "DD-r²SCAN relaxation and search for lower states of the perfect supercell, in the DFT code (144 atoms): 56 s on one H200.", "DD-r²SCAN relaxation and search for lower states, in the DFT code, 2 runs (144 atoms): 70 to 79 s each on one H100.", "r²SCAN relaxation and search for lower states of the perfect supercell, in the DFT code (144 atoms): 178 s on 16 vCPUs (AMD EPYC).", "r²SCAN relaxation and search for lower states, in the DFT code, 2 runs (144 atoms): 263 to 564 s each on 16 vCPUs (AMD EPYC 9755, Intel Xeon 6975P-C)."]}